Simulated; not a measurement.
{"material": "R-3m AgScO₂(0001) on 6H SiC(0001)B", "family": "junctions of semiconductors and insulators", "design": {"substrate": "SiC 6H", "film": "AgScO2", "fit": 1}, "method": "One abrupt interface between two stoichiometric slabs in vacuum, at 0 K, with the film strained to the substrate. Each crystal was relaxed beforehand in r²SCAN+rVV10 in VASP. The learned potential PET-MAD ranked its faces and endings, and with D3 chose the arrangement, and but for a ferromagnet set the film's thinning and inner displacements and each slab's far face, which DFT holds as they are. r²SCAN+rVV10 in our DFT code (PAW, 480 eV, dipole correction) relaxed up to 6 Å on each side of the interface, and the same atoms of each slab alone, for up to three pairs of endings. The values are those of the pair with the highest work of separation less what its two cuts cost in the potential. Band edges are those of the unstrained bulk crystals in HSE06, plus any spin–orbit shift from r²SCAN in VASP, lined up by the atoms' potentials in each slab's middle, and followed to the interface along any field there.", "check_against_measurements": {"summary": "The valence offsets were compared with published measurements on 103 pairs, whatever face was measured, and the conduction offsets on 40, many of them derived from measured gaps. They were 0.91 and 0.93 eV off (root mean square). Half of the valence offsets were within 0.38 eV, but 19 missed by over 1 eV, and the worst by 3.9 eV. Sorted afterwards, those with a face that is said to be made neutral by a partly filled plane, or with a warning of a field, did no better than predicting no change, and those with a gap of over 6 eV were about 1.2 eV off. The work and the dipole are unchecked. About a fifth of the library was added after this comparison: most of its magnets, ordered alloys and semimetals, every crystal of over 24 atoms, and those with Pr, Nd or a noble gas.", "properties": {"valence offset": {"bar": "missed, with a mean error in a change of 0.92 eV, against a bar of 0.35 and 1.76 for predicting no change", "least_change_taken_as_resolved": "0.95 eV"}, "conduction offset": {"bar": "missed, with a mean error in a change of 0.70 eV, against a bar of 0.35 and 1.42 for predicting no change", "least_change_taken_as_resolved": "0.95 eV"}}}, "known_limit": "Where a line on other endings gives only their values, their warnings weren't printed. Such an ending may have a field, charge in its bands, next to no gap or rearranged atoms, as about half of those in a test of junctions did. Our DFT code often warns that a k-mesh, which is shifted off Γ, lacks the crystal's symmetry. For 107 bulk crystals with that warning, the HSE06 gaps were within 0.1 eV of VASP's. Its effect on the slabs is untested.", "warnings": ["Nothing tests whether the two crystals would react, or whether this interface could be grown. Other faces, endings or oxygen contents can give very different values."], "caution": "Some of these results are doubtful; see the notes after them.", "substrate": {"formula": "SiC", "space_group": "P6_3mc (6H)", "lattice_lengths_A": [3.074, 3.074, 15.086], "face": "(0001)B", "cells_in_the_ending": 4, "outer_planes_before_relaxing": "Si, C₄ at 1.9 Å, Si₄ at 2.5 Å", "hse06_gap_eV": 2.91, "spin_orbit_coupling_included": false, "bare_ionisation_energy_eV": 5.85, "bare_electron_affinity_eV": 2.94}, "film": {"formula": "AgScO2", "space_group": "R-3m", "lattice_lengths_A": [3.199, 3.199, 18.572], "face": "(0001)", "cells_in_the_ending": 2, "outer_planes_before_relaxing": "Ag, O₂ at 2.1 Å", "hse06_gap_eV": 3.52, "spin_orbit_coupling_included": true, "bare_ionisation_energy_eV": 4.22, "bare_electron_affinity_eV": 0.7}, "fit": "4 cells of AgScO₂(0001) on 4 of SiC(0001)B, with [11-20] along [11-20], in 32.7 Å² and 120 atoms; the film is strained by −3.9% and −3.9% in the plane and +1.8% along its normal", "values": {"valence_offset_eV": -1.52, "conduction_offset_eV": -0.91, "work_of_separation_J_per_m2": 2.91, "shortest_distance_across_A": 1.68, "interface_dipole_eV": -3.15, "alignment": "staggered (type II), with the lower conduction edge in AgScO₂ and the higher valence edge in SiC"}, "standard_errors": {"work_of_separation_J_per_m2": 0.02, "valence_offset_eV": 0.17, "conduction_offset_eV": 0.17}, "definitions": {"valence_offset_eV": "The film's valence edge less the substrate's.", "conduction_offset_eV": "The film's conduction edge less the substrate's.", "work_of_separation_J_per_m2": "The energy to part the interface into two relaxed slabs, with the film still strained.", "shortest_distance_across_A": "The shortest distance between an atom of the substrate and one of the film.", "interface_dipole_eV": "How far joining raises the film's levels against the substrate's, from where a common vacuum level puts them.", "standard_errors": "Rough allowances for tied endings, a field in a slab or charge in r²SCAN's bands. They aren't statistical, and leave out the method's own error."}, "search": ["the learned potential PET-MAD, with D3's dispersion, relaxed 48 placings of 3 pairs of endings, and has a work of separation of 2.87 J/m² for this one", "SiC(0001)B is made neutral by a partly filled outer plane, and ends, before relaxing and in 4 cells of its face, in Si, C₄ at 1.9 Å, Si₄ at 2.5 Å", "AgScO₂(0001) is made neutral by a partly filled outer plane, and ends, before relaxing and in 2 cells of its face, in Ag, O₂ at 2.1 Å"], "other_endings": ["in the same DFT with SiC ending in another arrangement of the same planes, which ranks 0.06 J/m² behind: valence offset −1.59 eV, conduction offset −0.99 eV, dipole −3.15 eV and work of separation 2.88 J/m²", "in the same DFT with SiC ending in C₃, Si₄ at 0.6 Å, C₄ at 2.5 Å, which ranks 1.08 J/m² behind: valence offset +0.43 eV, conduction offset +1.04 eV, dipole −2.72 eV and work of separation 2.06 J/m²", "another pair of endings ties with the first, in this ranking or in the potential's alone, so its values could have come first"], "bonding": "shortest distance across 1.68 Å (O–Si, the film's atom first); contacts within 1.17 times their covalent radii and 0.7 Å of both atoms' shortest: O–Si 3.1 per nm² at 1.68 Å, Ag–C 6.1 per nm² at 2.06–2.08 Å", "structure": {"cell_A": [[6.149, 0.0, 0.0], [-3.074, 5.325, 0.0], [0.0, 0.0, 53.76]], "symbols": "Si Si Si C C C C Si Si Si Si C C C C Si Si Si Si C C C C Si Si Si Si C C C C Si Si Si Si C C C C Si Si Si Si C C C C Si Si Si Si C C C C Si Si Si Si C C C C Si Si Si Si C C C C Si Ag O O Sc Sc O O Ag Ag O O Sc Sc O O Ag Ag O O Sc Sc O O Ag Ag O O Sc Sc O O Ag Ag O O Sc Sc O O Ag Ag O O Sc Sc O O Ag", "substrate_atoms": 72, "positions_from_the_learned_potential_A": [[1.49, 4.41, 6.76], [-1.49, 4.41, 6.76], [0.0, 1.83, 6.76], [6.15, 0.0, 6.98], [-1.52, 2.67, 7.02], [-0.0, 5.31, 7.01], [1.52, 2.67, 7.01], [0.0, 0.0, 8.99], [4.59, 2.65, 8.88], [3.07, 0.03, 8.88], [1.56, 2.65, 8.88], [1.53, 4.44, 9.52], [3.07, 1.78, 9.54], [-1.53, 4.44, 9.52], [0.0, 1.78, 9.52], [1.54, 4.44, 11.42], [3.07, 1.77, 11.42], [-1.54, 4.44, 11.42], [-0.0, 1.77, 11.42], [4.61, 0.89, 12.05], [3.07, 3.55, 12.05], [1.54, 0.89, 12.05], [-0.0, 3.55, 12.05], [4.61, 0.89, 13.93], [3.07, 3.55, 13.93], [1.54, 0.89, 13.93], [-0.0, 3.55, 13.93], [0.0, 0.0, 14.56], [-1.54, 2.66, 14.56], [3.07, -0.0, 14.56], [1.54, 2.66, 14.56], [0.0, 0.0, 16.45], [-1.54, 2.66, 16.45], [3.07, -0.0, 16.45], [1.54, 2.66, 16.45], [4.61, 0.89, 17.08], [3.07, 3.55, 17.08], [1.54, 0.89, 17.08], [-0.0, 3.55, 17.08], [4.61, 0.89, 18.97], [3.07, 3.55, 18.97], [1.54, 0.89, 18.97], [-0.0, 3.55, 18.97], [1.54, 4.44, 19.59], [3.07, 1.77, 19.59], [-1.54, 4.44, 19.59], [-0.0, 1.77, 19.59], [1.54, 4.44, 21.48], [3.07, 1.77, 21.48], [-1.54, 4.44, 21.48], [-0.0, 1.77, 21.48], [0.0, 0.0, 22.1], [-1.54, 2.66, 22.1], [3.07, -0.0, 22.1], [1.54, 2.66, 22.1], [-3.05, 5.32, 24.01], [4.61, 2.66, 24.0], [-0.02, 5.32, 24.0], [1.54, 2.67, 23.97], [1.53, 4.44, 24.56], [3.06, 1.79, 24.59], [-1.54, 4.4, 24.72], [0.01, 1.79, 24.59], [1.53, 4.53, 26.41], [3.06, 1.78, 26.47], [-1.54, 4.38, 26.73], [0.0, 1.77, 26.48], [4.6, 0.94, 26.99], [2.94, 3.54, 27.21], [1.53, 0.88, 27.04], [0.13, 3.53, 27.22], [1.53, 3.2, 28.51], [-0.09, 4.25, 47.0], [2.98, 0.56, 45.43], [1.44, 3.26, 45.51], [2.98, 2.34, 44.47], [-1.63, 5.03, 44.33], [-0.09, 4.1, 43.31], [1.44, 1.5, 43.33], [1.44, 1.46, 41.26], [-0.09, 4.13, 41.26], [1.44, 1.46, 39.19], [-0.09, 4.13, 39.19], [1.44, 3.24, 38.11], [2.98, 0.58, 38.11], [-1.63, 5.02, 37.03], [2.98, 2.35, 37.03], [2.98, 2.35, 34.96], [-1.63, 5.01, 34.96], [2.94, 2.48, 32.88], [-1.64, 4.92, 32.86], [-0.12, 4.13, 31.66], [1.43, 1.39, 32.09], [2.94, 0.68, 30.88], [-1.63, 3.2, 30.73], [1.98, 0.79, 29.05], [2.98, 4.25, 47.0], [-0.09, 0.56, 45.43], [-1.63, 3.26, 45.51], [-0.1, 2.34, 44.47], [1.44, 5.03, 44.33], [2.98, 4.1, 43.31], [4.52, 1.5, 43.33], [4.52, 1.46, 41.26], [2.98, 4.13, 41.26], [4.52, 1.46, 39.19], [2.98, 4.13, 39.19], [-1.63, 3.24, 38.11], [-0.09, 0.58, 38.11], [1.44, 5.02, 37.03], [-0.09, 2.35, 37.03], [-0.09, 2.35, 34.96], [1.44, 5.01, 34.96], [-0.07, 2.47, 32.89], [1.44, 4.94, 32.81], [3.0, 4.14, 31.63], [4.51, 1.51, 31.96], [-0.05, 0.7, 30.86], [1.46, 3.49, 30.14], [5.01, 1.07, 29.04]], "relaxed_positions_A": [[1.49, 4.41, 6.76], [-1.49, 4.41, 6.76], [0.0, 1.83, 6.76], [6.15, 0.0, 6.98], [-1.52, 2.67, 7.02], [-0.0, 5.31, 7.01], [1.52, 2.67, 7.01], [0.0, 0.0, 8.99], [4.59, 2.65, 8.88], [3.07, 0.03, 8.88], [1.56, 2.65, 8.88], [1.53, 4.44, 9.52], [3.07, 1.78, 9.54], [-1.53, 4.44, 9.52], [0.0, 1.78, 9.52], [1.54, 4.44, 11.42], [3.07, 1.77, 11.42], [-1.54, 4.44, 11.42], [0.0, 1.77, 11.42], [4.61, 0.89, 12.05], [3.07, 3.55, 12.05], [1.54, 0.89, 12.05], [0.0, 3.55, 12.05], [4.61, 0.89, 13.93], [3.07, 3.55, 13.93], [1.54, 0.89, 13.93], [0.0, 3.55, 13.93], [0.0, 0.0, 14.56], [-1.54, 2.66, 14.56], [3.07, 0.0, 14.56], [1.54, 2.66, 14.56], [0.0, 0.0, 16.45], [-1.54, 2.66, 16.45], [3.07, 0.0, 16.45], [1.54, 2.66, 16.45], [4.61, 0.89, 17.08], [3.07, 3.55, 17.08], [1.54, 0.89, 17.08], [0.0, 3.55, 17.08], [4.61, 0.89, 18.97], [3.07, 3.55, 18.97], [1.54, 0.89, 18.97], [0.0, 3.55, 18.97], [1.54, 4.44, 19.59], [3.07, 1.77, 19.59], [-1.54, 4.44, 19.59], [0.0, 1.77, 19.59], [1.54, 4.44, 21.48], [3.07, 1.77, 21.48], [-1.54, 4.44, 21.48], [0.0, 1.77, 21.48], [0.0, 0.0, 22.1], [-1.54, 2.66, 22.1], [3.07, 0.0, 22.1], [1.54, 2.66, 22.1], [-3.06, 5.32, 24.01], [4.61, 2.66, 24.0], [-0.02, 5.32, 24.01], [1.54, 2.67, 23.97], [1.54, 4.44, 24.57], [3.07, 1.79, 24.6], [-1.54, 4.4, 24.72], [0.02, 1.79, 24.6], [1.53, 4.53, 26.42], [3.06, 1.78, 26.48], [-1.54, 4.39, 26.72], [0.01, 1.78, 26.49], [4.6, 0.94, 27.0], [2.94, 3.54, 27.23], [1.54, 0.89, 27.04], [0.13, 3.54, 27.24], [1.53, 3.22, 28.56], [-0.12, 4.25, 47.03], [2.95, 0.57, 45.47], [1.42, 3.27, 45.54], [2.95, 2.35, 44.5], [-1.66, 5.04, 44.36], [-0.12, 4.1, 43.35], [1.42, 1.51, 43.36], [1.42, 1.47, 41.29], [-0.12, 4.13, 41.29], [1.42, 1.47, 39.22], [-0.12, 4.13, 39.22], [1.42, 3.25, 38.14], [2.96, 0.58, 38.14], [-1.66, 5.02, 37.06], [2.96, 2.36, 37.06], [2.96, 2.36, 34.99], [-1.66, 5.02, 34.99], [2.92, 2.47, 32.92], [-1.65, 4.94, 32.91], [-0.13, 4.13, 31.7], [1.42, 1.4, 32.08], [2.92, 0.66, 30.91], [-1.64, 3.21, 30.78], [2.0, 0.79, 29.05], [2.95, 4.25, 47.03], [-0.12, 0.57, 45.47], [-1.66, 3.27, 45.54], [-0.12, 2.35, 44.5], [1.42, 5.04, 44.36], [2.95, 4.1, 43.35], [4.49, 1.51, 43.36], [4.49, 1.47, 41.29], [2.96, 4.13, 41.29], [4.49, 1.47, 39.22], [2.96, 4.13, 39.22], [-1.66, 3.25, 38.14], [-0.12, 0.58, 38.14], [1.42, 5.02, 37.06], [-0.12, 2.36, 37.06], [-0.12, 2.36, 34.99], [1.42, 5.02, 34.99], [-0.09, 2.46, 32.93], [1.43, 4.95, 32.87], [2.99, 4.14, 31.68], [4.49, 1.51, 31.96], [-0.08, 0.69, 30.89], [1.44, 3.43, 30.22], [5.04, 0.89, 29.03]], "largest_force_eV_per_A": 0.056}, "notes_on_the_results": {"warnings": ["The slab of SiC carries a field, by which its levels are put 0.73 eV higher at the interface than in its middle. The values are less sure for that.", "Alone, the slab of SiC has states deep in its gap, as a face that isn't fully reconstructed does. Its bare levels, the dipole and the work may therefore be far from a real surface's.", "The slab of AgScO₂ carries a field, by which its levels are put 0.83 eV lower at the interface than in its middle. The values are less sure for that.", "In the slab of AgScO₂, the elements' potentials have shifted from the bulk's by amounts that differ by 0.59 eV, and their mean places its edges.", "Alone, the slab of AgScO₂ has states deep in its gap, as a face that isn't fully reconstructed does. Its bare levels, the dipole and the work may therefore be far from a real surface's.", "The joined cell has next to no gap in r²SCAN, so the offsets depend on how the states there are filled.", "The interface has rearranged, moving an atom of Si in SiC by 1.6 Å. The work includes that, and another search could end elsewhere."]}, "run_times": ["structure search with the learned potential PET-MAD and D3 (120 atoms): 414 s on 16 vCPUs (AMD EPYC).", "r²SCAN+rVV10 potentials and edges of a bulk crystal in our DFT code, 2 runs (4 to 12 atoms): 5 to 10 s each on 16 vCPUs (AMD EPYC).", "HSE06 band edges of a bulk crystal in our DFT code, 2 runs (4 to 12 atoms): 9 to 13 s each on 16 vCPUs (AMD EPYC, Intel Xeon).", "r²SCAN+rVV10 relaxation of a slab in our DFT code, 7 runs (48 to 120 atoms): 42 to 499 s each on 16 vCPUs (AMD EPYC, Intel Xeon).", "r²SCAN+rVV10 single point of a slab in our DFT code, 7 runs (48 to 120 atoms): 32 to 309 s each on 16 vCPUs (AMD EPYC, Intel Xeon)."]}